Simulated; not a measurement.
{"property": "energy of a planar fault", "host": "GaSb", "host_structure": "zinc-blende", "fault": "antiphase boundary on (1 1 0)", "condition": "2×10²⁰ free electrons per cm³", "series": ["The antiphase boundary on (1 1 0) in zinc-blende GaSb, by free carriers"], "definition": "The energy is the excess over the perfect crystal, for each unit of the fault's area. The two elements change places across the boundary, so that as built like atoms bond, as many of each. The carriers have a uniform background of opposite charge in place of dopants, in the neutral crystal's lattice. The smearing weakens their binding, and a deep level can draw only on the carriers of this short cell.", "method": "r²SCAN, with plane waves and PAW, in a periodic cell of 56 atoms with no vacuum, and two boundaries in its 61 Å. Its structure was searched for in the unstrained neutral crystal. The learned potential PET-MAD relaxed 4 shaken starts, and 4 in cells doubled in the plane. r²SCAN relaxed the ideal structure, the potential's lowest and a shake of the best, with the atoms and the cell's third vector free. No atom was added or removed. The best was then shaken and relaxed again with the free carriers, so a quite different form that this favours would be missed. The plane waves faded out smoothly about a cutoff of 360 eV, with Gaussian smearing of 0.1 eV, and energies are taken to zero width. It was relaxed on 12×9×1 k-points, and its energy is on 23×17×2. The DFT code's search for lower electronic states ran on each final structure, and included magnetic ones. HSE06, PBEsol and LDA repeated it as single points on r²SCAN's structures, at 300, 300 and 300 eV. The structures were scaled by 0.997 for PBEsol and 0.986 for LDA, which brings the pure host to that functional's own volume. HSE06 took the coarser mesh, and its energies add r²SCAN's change from that to the finer one. There is no spin–orbit coupling, and no vibration or temperature. Neighbours are listed out to 3.24 Å, or to 1.22 times the nearest one's distance if that is more.", "known_errors": "Boundaries of this sort haven't been checked against measurements. Cells half as long again moved 14 faults' energies by 1.2 mJ/m² (0.5%) on average, and at most by 9 (2.5%). A search with about three times the starts changed none of 19 boundaries drawn at random. The effect of strain or of carriers hasn't been checked against measurements.", "fault_energy_mJ_per_m2": {"r2SCAN": 195, "HSE06": 209, "PBEsol": 170, "LDA": 175}, "agreement": "The methods agree on the sign. They span 39, or 21% of their mean size.", "at_the_fault_r2SCAN": {"energy_for_each_cell_of_the_plane_meV": 323.0, "area_of_that_cell_ang2": 26.59, "on_the_coarser_mesh_mJ_per_m2": 194, "expansion_along_the_normal_ang": 0.025, "nearest_inequivalent_atoms": [{"element": "Ga", "height_ang": -5.43, "neighbours_ang": "4 Sb at 2.655", "bader_charge_e": 0.37}, {"element": "Sb", "height_ang": -5.43, "neighbours_ang": "4 Ga at 2.657", "bader_charge_e": -0.38}, {"element": "Ga", "height_ang": -3.28, "neighbours_ang": "2 Sb at 2.653, 1 Sb at 2.659, 1 Sb at 2.670", "bader_charge_e": 0.37}, {"element": "Sb", "height_ang": -3.25, "neighbours_ang": "3 Ga at 2.653, 1 Ga at 2.669", "bader_charge_e": -0.39}, {"element": "Sb", "height_ang": -1.17, "neighbours_ang": "3 Ga at 2.671, 1 Sb at 2.837", "bader_charge_e": -0.27}, {"element": "Ga", "height_ang": -0.99, "neighbours_ang": "1 Ga at 2.438, 3 Sb at 2.671", "bader_charge_e": 0.27}]}, "perfect_crystal_r2SCAN": {"space_group": "F-43m (216)", "unstrained_cell_to_which_the_indices_refer": {"a_ang": 6.132, "b_ang": 6.132, "c_ang": 6.132, "alpha": 90.0, "beta": 90.0, "gamma": 90.0}, "bulk_modulus_at_fixed_shape_and_sites_GPa": 54, "unstrained_gap_eV": 0.42, "atoms": [{"element": "Ga", "neighbours_ang": "4 Sb at 2.655", "bader_charge_e": 0.37}, {"element": "Sb", "neighbours_ang": "4 Ga at 2.655", "bader_charge_e": -0.38}]}, "structure_r2SCAN": {"space_group": "Pnnm (58)", "cell_ang": [[4.336, 0.0, 0.0], [0.0, 6.132, 0.0], [0.0, 0.0, 60.759]], "atoms_ang": ["Ga 2.168 3.121 1.064", "Sb 0.000 4.655 1.064", "Ga 0.000 0.055 3.233", "Sb 2.168 1.589 3.232", "Ga 2.168 3.121 5.401", "Sb 0.000 4.654 5.401", "Ga 0.000 0.055 7.570", "Sb 2.168 1.589 7.569", "Ga 2.168 3.118 9.740", "Sb 0.000 4.652 9.738", "Ga 0.000 0.077 11.893", "Sb 2.168 1.605 11.918", "Ga 2.168 3.018 14.182", "Sb 0.000 4.569 13.999", "Sb 0.000 0.039 16.340", "Ga 2.168 1.590 16.157", "Sb 2.168 3.003 18.421", "Ga 0.000 4.531 18.446", "Sb 0.000 -0.045 20.601", "Ga 2.168 1.489 20.600", "Sb 2.168 3.019 22.770", "Ga 0.000 4.552 22.769", "Sb 0.000 -0.047 24.939", "Ga 2.168 1.486 24.938", "Sb 2.168 3.019 27.107", "Ga 0.000 4.552 27.107", "Sb 0.000 -0.047 29.276", "Ga 2.168 1.486 29.275", "Sb 2.168 3.019 31.443", "Ga 0.000 4.552 31.444", "Sb 0.000 -0.047 33.612", "Ga 2.168 1.486 33.612", "Sb 2.168 3.019 35.780", "Ga 0.000 4.553 35.781", "Sb 0.000 -0.047 37.949", "Ga 2.168 1.486 37.950", "Sb 2.168 3.022 40.118", "Ga 0.000 4.555 40.119", "Sb 0.000 -0.064 42.298", "Ga 2.168 1.465 42.273", "Sb 2.168 3.105 44.379", "Ga 0.000 4.656 44.562", "Ga 0.000 -0.048 46.537", "Sb 2.168 1.503 46.720", "Ga 2.168 3.143 48.826", "Sb 0.000 4.671 48.801", "Ga 0.000 0.052 50.979", "Sb 2.168 1.586 50.981", "Ga 2.168 3.122 53.149", "Sb 0.000 4.655 53.150", "Ga 0.000 0.055 55.318", "Sb 2.168 1.588 55.318", "Ga 2.168 3.121 57.486", "Sb 0.000 4.655 57.487", "Ga 0.000 0.055 59.655", "Sb 2.168 1.588 59.655"]}, "notes_on_the_results": {"doubts": ["In HSE06 the DFT code warned of excitonic_instability. That is a numerical caution on a cell with little or no gap, and not a finding."]}, "run_times": ["r²SCAN relaxation of the perfect crystal, in the DFT code (2 atoms): 9 s on 8 vCPUs (AMD EPYC).", "a search of a boundary's structures on the learned potential PET-MAD (56 atoms): 41 s on 16 vCPUs (AMD EPYC).", "r²SCAN relaxation of a fault, with single points of it and of the perfect crystal, in the DFT code (56 atoms): 1,504 s on 16 vCPUs (Intel Xeon).", "r²SCAN relaxation of a fault under its strain or carriers, with single points of it and of the perfect crystal, in the DFT code, in which at least one calculation stopped for want of memory (56 atoms): 4,410 s on 16 vCPUs (Intel Xeon).", "HSE06 single points on r²SCAN's structures, in the DFT code (56 atoms): 669 s on 32 vCPUs (AMD EPYC).", "PBEsol search for the perfect crystal's volume, in the DFT code (2 atoms): 5 s on 8 vCPUs (AMD EPYC).", "PBEsol single points on r²SCAN's structures, in the DFT code (56 atoms): 444 s on 32 vCPUs (Intel Xeon).", "LDA search for the perfect crystal's volume, in the DFT code (2 atoms): 4 s on 8 vCPUs (AMD EPYC).", "LDA single points on r²SCAN's structures, in the DFT code (56 atoms): 842 s on 32 vCPUs (Intel Xeon)."]}